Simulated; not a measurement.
{"kind": "a ferroelectric domain wall", "material": "ZrO₂", "phase": "the polar orthorhombic phase (Pca2₁), with its long axis a, its polar and spacer layers of oxygen stacked along b, and its polar axis c. Its non-polar parent is taken as the cubic fluorite", "condition": "a bulk crystal strained across its polar axis, by −2% in both directions, with c relaxed, as in a film", "wall": "180° wall on (010), with the tetragonal pattern reversed and the polar layers shifted by half a cell", "domains": "B is A under the operation (−a,−b,−c) about a cation's site of the cubic fluorite. The tetragonal pattern is the oxygen columns' alternating shift along a.", "route": "As the wall moves, each oxygen stays within its own tetrahedron of cations.", "method": "Plane-wave PAW DFT at 0 K, with no applied field and no zero-point energy, in the DFT code, whose builds are named with the runs below. The main method is r²SCAN+rVV10, on whose forces the structures were relaxed. The periodic cell has 132 sites and two walls, and is 55 Å long. The learned potential PET-MAD proposed some starts and steps.", "no_result": "On relaxing in r²SCAN+rVV10, the domains didn't keep their structure. The wall or the domains' own phase may be unstable, or the wall too thick for this cell.", "run_times": ["r²SCAN+rVV10 relaxation of the unit cell, with starts or steps proposed by the learned potential PET-MAD, and its Berry phases, 2 runs (12 atoms): 42 to 45 s each on 8 vCPUs (AMD EPYC).", "r²SCAN+rVV10 relaxations and elastic bands of a clean wall in the DFT code, with starts or steps proposed by the learned potential PET-MAD and a rough term for long-range fields (132 atoms): 699 s on 16 vCPUs (AMD EPYC).", "r²SCAN relaxation of the unit cell, with starts or steps proposed by the learned potential PET-MAD, and its Berry phases, 2 runs (12 atoms): 49 to 94 s each on 8 vCPUs (AMD EPYC).", "r²SCAN relaxations and elastic bands of a clean wall in the DFT code, with starts or steps proposed by the learned potential PET-MAD and a rough term for long-range fields (132 atoms): 7,350 s on 16 vCPUs (AMD EPYC).", "r²SCAN single points, with a search for lower electronic states (132 atoms): 711 s on 16 vCPUs (AMD EPYC).", "PBEsol relaxation of the unit cell, with starts or steps proposed by the learned potential PET-MAD, and its Berry phases, 2 runs (12 atoms): 51 to 74 s each on 8 vCPUs (AMD EPYC).", "PBEsol relaxations and elastic bands of a clean wall in the DFT code, with starts or steps proposed by the learned potential PET-MAD and a rough term for long-range fields (132 atoms): 3,689 s on 16 vCPUs (AMD EPYC).", "PBEsol single points, with a search for lower electronic states (132 atoms): 156 s on 16 vCPUs (AMD EPYC)."]}